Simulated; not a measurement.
{"series": "Adsorption of N2 on the Cl-ended (100) faces of Si and Ge", "what_changes": "the share of Ge", "about": "These values are gathered from the members' own records, and the series may have further members that aren't given here. A pair of members is compared in the methods that have both. The methods disagree on it if two put it in opposite orders, each by more than any stated margin, and it's otherwise too close to tell if one is within that margin. Signs are counted likewise. A percentage is null where the mean size is within the margin. Agreement between methods doesn't show that they're right.", "quantities": [{"quantity": "adsorption energy, in eV", "methods_and_checks": ["Plane-wave PAW DFT, with one adsorbate in a periodic slab's cell. A learned potential proposed the poses, r²SCAN+rVV10 relaxed the best, and the other functionals took its lowest structure, which they relaxed again on metals and left as it was elsewhere, so another form may be lower in them. Each value is for the lowest structure found in which the adsorbate stays whole, counted from the clean slab and the free adsorbate, and is negative for binding. A member that reacted in every start, or in effect in its lowest structure, is missing. Reactions weren't searched for and no barrier was calculated, so a member with no remark on a lower product may be only metastable too. Members can also differ in their cell, as each one's coverage shows, and unlike surfaces in their slab's thickness and in how fully they're ended."], "members": [{"member": "Si(100)-(2×1), with one Cl on each dimer atom", "note": "0.8 per nm²; no bond to the surface; its class is unchecked against measurements", "r²SCAN+rVV10": -0.09, "rev-vdW-DF2": -0.08, "RPBE-D3": -0.1, "HSE06-D3": -0.11, "ωB97M-V": -0.1}, {"member": "Si₀.₅Ge₀.₅(100)-(2×1), with one Cl on each dimer atom", "note": "0.8 per nm²; no bond to the surface; its class is unchecked against measurements", "r²SCAN+rVV10": -0.09, "rev-vdW-DF2": -0.09, "RPBE-D3": -0.1, "HSE06-D3": -0.11, "ωB97M-V": -0.1}, {"member": "Ge(100)-(2×1), with one Cl on each dimer atom", "note": "0.8 per nm²; no bond to the surface; its class is unchecked against measurements", "r²SCAN+rVV10": -0.09, "rev-vdW-DF2": -0.08, "RPBE-D3": -0.1, "HSE06-D3": -0.1, "ωB97M-V": -0.1}], "agreement": {"margin": 0.05, "all methods": {"on_each_member's_sign": {"agree": 3, "disagree": 0}, "on_each_pair's_order": {"agree": 0, "disagree": 0, "too_close_to_tell": 3}}, "rev-vdW-DF2 against r²SCAN+rVV10": {"on_each_member's_sign": {"agree": 3, "disagree": 0}, "on_each_pair's_order": {"agree": 0, "disagree": 0, "too_close_to_tell": 3}, "mean_difference": 0.00667, "mean_absolute_difference_as_percent_of_the_mean_size": 7.4, "mean_absolute_difference_in_changes_between_members_as_percent_of_their_mean_size": null}, "RPBE-D3 against r²SCAN+rVV10": {"on_each_member's_sign": {"agree": 3, "disagree": 0}, "on_each_pair's_order": {"agree": 0, "disagree": 0, "too_close_to_tell": 3}, "mean_difference": -0.01, "mean_absolute_difference_as_percent_of_the_mean_size": 11.1, "mean_absolute_difference_in_changes_between_members_as_percent_of_their_mean_size": null}, "HSE06-D3 against r²SCAN+rVV10": {"on_each_member's_sign": {"agree": 3, "disagree": 0}, "on_each_pair's_order": {"agree": 0, "disagree": 0, "too_close_to_tell": 3}, "mean_difference": -0.0167, "mean_absolute_difference_as_percent_of_the_mean_size": 18.5, "mean_absolute_difference_in_changes_between_members_as_percent_of_their_mean_size": null}, "ωB97M-V against r²SCAN+rVV10": {"on_each_member's_sign": {"agree": 3, "disagree": 0}, "on_each_pair's_order": {"agree": 0, "disagree": 0, "too_close_to_tell": 3}, "mean_difference": -0.01, "mean_absolute_difference_as_percent_of_the_mean_size": 11.1, "mean_absolute_difference_in_changes_between_members_as_percent_of_their_mean_size": null}}}]}